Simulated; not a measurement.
{"reaction": "Ti(N(CH3)2)3Cp + HCl → Ti(N(CH3)2)3Cl + CpH", "what": "Protolysis in the gas: the Cl of HCl takes the place of Cp on Ti, and that leaves with its H.", "abbreviations": {"CpH": "cyclopentadiene, C5H6", "Cp": "cyclopentadienyl, C5H5"}, "about": "One reaction of two uncharged molecules in the gas. The first is a precursor for atomic layer or chemical vapour deposition, a fragment of one or the product of its earlier exchanges, and the other a co-reactant, etchant, by-product or radical that it may meet. Such reactions run where doses overlap, and are only analogues of those on a surface. The reaction was listed by rule, so the same pair may react faster in another way, and its molecules may never have been made. Each is taken as a monomer, though some, such as BH3 and many of Al's, dimerise. Formulas show which atoms are joined, and no multiple bonds.", "method": {"program": "PySCF 2.15.1, in Gaussian basis sets with density fitting. Elements beyond Kr have scalar-relativistic core potentials, and lighter ones no relativity.", "search": "The learned potential OrbMol-v2 searched each molecule's shapes, conformers and spins. It sought the path from random guesses with the bonds half made, and by drawing the free molecules together, and followed each saddle down on both sides. Isomers of one complex are taken to interconvert freely.", "structures": "The lowest few forms of each molecule and the lowest path's saddles were relaxed in ωB97X-D3(BJ), in def2-TZVP with def2-SVP on C and H. So were that path's intermediates, and the reactants' complex and the deepest one where the potential binds them by over 34 kJ/mol, in one whole spin. That functional also gave the harmonic vibrations (by finite differences), the dipoles, the Mayer bond orders and the Hirshfeld charges, whose free atoms are spherical, spin-restricted Hartree–Fock ones.", "energies": "Single points on those structures in def2-TZVPD, with no counterpoise correction. ωB97M-V is the main method, and each molecule has the spin that is lowest in it. Open shells are unrestricted, and so is a singlet saddle, pair's complex or molecule with a partly filled d shell, where ωB97X-D3(BJ) finds that lower. Those states were tested for stability only in that functional, from which the others start. The d⁰ molecules of Cr, Ru and Os were tested too, unless a doubt says otherwise, but are taken as open shells only where all four functionals prefer that by 8 kJ/mol or more, since exact exchange favours it. Other singlet molecules are restricted and untested. r²SCAN has no exact exchange, and usually puts barriers too low. Spin–orbit coupling is left out, but for the levels of free O, OH and halogen atoms, which are from separate first-order PBE0 runs in our DFT code.", "thermal_terms": "Ideal gases at 1 bar, of rigid rotors with unscaled harmonic vibrations, each in one conformer. The entropy of modes under about 100 cm⁻¹ is damped by Grimme's formula. All the methods share these terms."}, "known_errors": ["Against measurements on small molecules, ωB97M-V missed three of our five marks. Its reaction enthalpies are off by 7 kJ/mol on average (8%) in 27 cases with no transition metal, which passed, and by 20 (24%) in 14 with one, which missed. Its 16 rates of abstraction are off threefold on average, which passed. Its 12 other rates are off twentyfold, and their changes between like cases by 106%, which missed. The worst are its only two of transition metals: Ti(NMe2)4 with NH3 is ten million times too slow, for no known reason, and Fe(CO)4 with H2, which changes spin, 20,000 times too fast. Its 20 activation energies are off by 7 kJ/mol (42%), which missed. In that order CCSD(T), which lacks that Ti case, is off by 6%, 16%, elevenfold, eightfold and 21%. Four more cases have no calculated rate. Nearly all the rates are of silanes and germanes, and none is of Mo, W, Ru, Rh or Ir, nor of an exchange between centres, a silylation, an addition to an oxo or a transfer of O.", "In 47 random cases with a rate, most of them small, a separate search from other random starts gave one over ten times higher in 1 (2%), by 300,000 times, and over ten times lower in 2.", "DFT refines only the potential's lowest saddle for a stage, unless that fails. "], "molecules": {"Ti(N(CH3)2)3Cp": {"spin": "singlet", "reacting_bonds": ["Ti–C 2.39 Å, order 0.39; summed over that group's 5 donor atoms, 1.74"], "dipole_D": 0.39, "symmetry_number": 1}, "HCl": {"spin": "singlet", "reacting_bonds": ["H–Cl 1.28 Å, order 0.99"], "dipole_D": 1.26, "symmetry_number": 1}, "Ti(N(CH3)2)3Cl": {"spin": "singlet", "reacting_bonds": ["Ti–Cl 2.28 Å, order 0.99"], "dipole_D": 3.66, "symmetry_number": 3}, "CpH": {"spin": "singlet", "reacting_bonds": ["H–C 1.11 Å, order 0.92"], "dipole_D": 0.49, "symmetry_number": 2}}, "reaction_enthalpy_at_298_K_kJ_mol": {"ωB97M-V": -51.6, "PW6B95-D3(BJ)": -45.0, "PBE0-D3(BJ)": -56.1, "r²SCAN-D4": -59.6, "range": "14.6 kJ/mol, 28% of their mean size", "signs": "agree"}, "of_which_zero_point_kJ_mol": 6.3, "reaction_entropy_at_298_K_J_mol_K": 40.9, "ωB97M-V_reaction_free_energy_at_1_bar_kJ_mol": {"100 °C": -66.7, "200 °C": -70.4, "300 °C": -73.9, "400 °C": -77.2}, "paths": [{"whole_spin": "singlet", "tries": 272, "path": "The lowest found, which DFT didn't confirm whole, so it has no rate. A lower one may exist.", "stages": [{"no_saddle_in_DFT": "The potential has one between the reactants' complex and the products' complex. DFT converged one from it, but its descents didn't reach those minima.", "electronic_energy_of_the_potentials_saddle_over_the_free_reactants_kJ_mol": {"ωB97M-V": 100.9, "PW6B95-D3(BJ)": 93.2, "PBE0-D3(BJ)": 81.2, "r²SCAN-D4": 71.4, "range": "29.5 kJ/mol, 34% of their mean size", "signs": "agree"}}]}], "doubts": ["Some of these results are doubtful; see the notes after them."], "notes_on_the_results": {"doubts": ["On the potential the singlet saddle's descent towards the reactants stops in a strained form, about 101 kJ/mol over them. The way between the two wasn't sought, so the barrier may be higher."]}, "run_times": ["search over shapes, conformers and spins, with the learned potential OrbMol-v2, 2 runs (29 to 38 atoms): 115 to 296 s each on 16 vCPUs (AMD EPYC).", "ωB97X-D3(BJ) relaxations and vibrations, and single points in four functionals, in PySCF, 2 runs (29 to 38 atoms): 2,543 to 7,321 s each on 16 vCPUs (AMD EPYC).", "search over shapes, conformers and spins, with the learned potential OrbMol-v2, 2 runs (2 to 11 atoms): 10 to 20 s each on 4 vCPUs (AMD EPYC).", "ωB97X-D3(BJ) relaxations and vibrations, and single points in four functionals, in PySCF, 2 runs (2 to 11 atoms): 8 to 154 s each on 4 vCPUs (AMD EPYC).", "search for a reaction's path, with the learned potential OrbMol-v2, 2 runs (40 atoms): 2,694 to 5,088 s each on 16 vCPUs (AMD EPYC, Intel Xeon).", "ωB97X-D3(BJ) saddle search and vibrations, and single points in four functionals, in PySCF (40 atoms): 47,841 s on 32 vCPUs (AMD EPYC)."]}